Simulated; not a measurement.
{"formula": "RuPd7", "space_group": "Fm-3m", "property": "magnetic ground state among collinear orders", "method": {"name": "r²SCAN", "program": "dft", "known_error": "On metals with no moment on V to Ni or in an f shell in our tests, it told rightly whether a magnet has a net moment or is an antiferromagnet in 4 of 7, gave moments to 7 of 18 that have no magnetic order, and made weak magnets' moments several times too large. Its competing phases and elements may have used any of our builds. Put on one zero, their energies agreed within 0.13 meV per atom in nine of ten, but about one magnetic run in fifty ended in another state."}, "notes": ["The moments are spins alone, and a site's is that within a sphere whose radius is about 0.4 of its atom's shortest bond.", "A label such as Pd2 counts that element's sites, in the structure's order.", "r²SCAN can give a metal moments that are too large, or that the real one lacks, and can choose the wrong order."], "caution": "Some of these results are doubtful; see the notes after them.", "values": {"magnetic_order": "antiferromagnetic", "kind_of_order_is_decided_in_this_method": false, "net_moment_μB_per_formula_unit": 0.0, "site_moments_μB": {"Ru": [2.19, -2.19], "Pd2": [0.1, -0.1, 0.0]}, "list_of_orders": [{"order": "the ground state's order (spins opposed in 2/3 of the Ru–Ru pairs at 5.54 Å)", "energy_meV_per_magnetic_atom": -8.6}, {"order": "parallel spins", "energy_meV_per_magnetic_atom": 0}, {"order": "spins opposed in half of the Ru–Ru pairs at 5.54 Å", "energy_meV_per_magnetic_atom": 4.6}, {"order": "no moments", "energy_meV_per_magnetic_atom": 322}]}, "structure": {"cell": {"a": 7.812}, "sites": [["Ru", "4a", 0, 0, 0], ["Pd", "4b", 0.5, 0.5, 0.5], ["Pd", "24d", 0, 0.25, 0.25]], "relaxed_in": "r²SCAN", "starting_structure": "a guess, made by putting other elements into a known structure and scaling its cell"}, "ground_state": {"method": "r²SCAN", "program": "dft", "energy_above_hull_meV_per_atom": 89}, "notes_on_the_results": {"notes": ["By their coarse meshes of k-points, the list's energies can be several meV off.", "The magnetic order is undecided, since the lowest states are too close to rank with confidence. One of them has a net moment of 5.5 μB per formula unit, and the values are for another. Spins are opposed in 2/3 of the Ru–Ru pairs at 5.52 Å and in none at 7.81 Å. The spins form alternating (100) layers, 3.9 Å apart.", "This is the lowest state found from five collinear starts. The list's distances and energies, per Ru, are from rougher runs with fewer k-points, on the structure relaxed from parallel spins. With the two compared states relaxed and with the full k-points, this state lies 1.6 meV per Ru below parallel spins.", "In its magnetic order, a distortion strains the crystal by up to 0.5%, which is averaged out in the structure that is given.", "The ground state leaves out spin–orbit coupling, which is strong on Ru, and can change or remove the moments, and with them the order and any gap."]}}